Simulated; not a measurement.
{"formula": "Sr8Rh3IrO16", "space_group": "I-4", "property": "orbital make-up of the electronic states", "method": {"name": "r²SCAN, with Löwdin's projections of the states", "program": "our DFT code", "known_error": "In our tests on 61 crystals, our DFT code and VASP agreed within 0.05 eV on a centre and 1 point on a share nine times in ten, but another choice of orbitals often changes a share by 10 to 60% of itself, and typically moves a centre by 0.1 eV, or by 0.3 for an early metal's d and 0.7 for a metal's p."}, "notes": ["Our DFT code projects the states on free atoms' orbitals, made orthogonal by Löwdin's method, and our own script averages over energy, so counts and shares are approximate.", "A shell's centre is the mean energy of the middle 80% of its filled states, over all its element's atoms, and its marks are the means around their 10% and 90% points. Its count includes its share of the bonds, so a formally empty shell has one too.", "What a shell has below the lowest energy that is counted, as in the 2s bands of N, O and F, is left out, so its count can be short.", "Energies are from the Fermi level, and states are counted down to −12 eV. A shell may have gaps between its marks, so its centre is a mean and needn't be a level. Weight in a distant band can pull a mark far out, and the centre too.", "Densities of states are of both spins, and are converged to about 5%, except beside narrow peaks and in dips. Those at the Fermi level are averaged over about 0.1 eV, so beside a steep edge they take in its tail.", "The rest of the states lies in shells that aren't named, such as most elements' outer s, or in no orbital, as between the atoms. Most metals' empty p shells aren't projected on, so their neighbours' counts and shares take in part of that weight.", "The empty d shell of Sr is projected on for the shares, and not for the counts.", "The d shell of Sr is wide enough to take in part of the neighbours' states, so its weight at the Fermi level can be too high.", "These states are calculated without spin–orbit coupling, which would split Ir 5d.", "The remaining notes are on the crystal's structure and ground state.", "Without a U, r²SCAN can turn an insulating oxide or halide with moments into a metal.", "The magnetic orders were compared without spin–orbit coupling, which is strong on Rh and Ir, and can change which is lowest.", "r²SCAN can give a metal moments that are too large, or that the real one lacks, and can choose the wrong order."], "caution": "The crystal's structure or ground state is in some doubt; see the notes after the results.", "structure": {"cell": {"a": 5.459, "c": 25.865}, "sites": [["Sr", "4e", 0, 0, 0.1746], ["Sr", "4e", 0, 0, 0.3254], ["Sr", "4f", 0, 0.5, 0.0735], ["Sr", "4f", 0, 0.5, 0.5727], ["Rh", "2a", 0, 0, 0], ["Rh", "2b", 0, 0, 0.5], ["Rh", "2c", 0, 0.5, 0.25], ["Ir", "2d", 0, 0.5, 0.75], ["O", "4e", 0, 0, 0.0799], ["O", "4e", 0, 0, 0.4201], ["O", "4f", 0, 0.5, 0.1695], ["O", "4f", 0, 0.5, 0.6718], ["O", "8g", 0.1926, 0.1981, 0.75], ["O", "8g", 0.201, 0.299, 0]], "relaxed_in": "r²SCAN", "starting_structure": "a guess, made by putting other elements into another crystal's structure, and relaxing or resizing it with learned potentials"}, "values": {"filled_shells": {"Rh 4d": {"electrons_per_atom": 7.0, "centre_eV": -3.28, "lower_mark_eV": -6.4, "upper_mark_eV": -0.4}, "Ir 5d": {"electrons_per_atom": 6.4, "centre_eV": -4.5, "lower_mark_eV": -7.2, "upper_mark_eV": -0.4}, "O 2p": {"electrons_per_atom": 5.1, "centre_eV": -3.27, "lower_mark_eV": -6.1, "upper_mark_eV": -1.2}}, "states_at_the_fermi_level_per_eV_per_atom": 0.33, "mean_states_per_eV_per_atom_in_ranges_from_the_fermi_level": {"−1.5 to 0 eV": 0.46, "−0.3 to 0 eV": 0.36, "0 to 0.3 eV": 0.22, "0 to 1.5 eV": 0.12}, "shares_at_the_fermi_level_percent": {"O 2p": 37, "Rh 4d": 35, "Ir 5d": 23, "Sr 4d": 3, "the rest": 3}, "states_at_the_fermi_level_per_eV_per_atom_of_its_element": {"Sr 4d": 0.034, "Rh 4d": 1.08, "Ir 5d": 2.11, "O 2p": 0.21}}, "ground_state": {"method": "r²SCAN", "program": "our DFT code", "energy_above_hull_meV_per_atom": 0, "magnetic_order": "ferromagnetic", "kind_of_order_is_decided_in_this_method": false}, "notes_on_the_results": {"notes": ["Within 1.5 eV of the Fermi level the density of states, per eV and atom and averaged over about 0.1 eV, is highest (1.00) at −0.50 eV. It stays above half of that from −0.72 to −0.28 eV. Within 1.5 eV of the Fermi level it is lowest (0.005) at +0.85 eV.", "The remaining notes are on the crystal's structure and ground state.", "The magnetic order is undecided, since the lowest states are too close to rank with confidence.", "The Rh and Ir ions lie on a symmetry axis and, by a rough count from the net moment, may have their d level partly filled. Uniform strains that split it led to no clearly lower state, but no run started from a Jahn–Teller distortion that alternates from ion to ion. So r²SCAN could have missed a gap that needs such a distortion, or an order of the orbitals or charges.", "Spin–orbit coupling takes the ground state's largest spin moment from 0.72 to 0.45 μB."]}, "run_times": {"this_property": ["Our DFT code, r²SCAN single point with density of states, 2 runs (28 atoms, 7×7×7 k-mesh, 12×12×12 k-mesh for the density of states, spin-polarised): 8.8 to 12 min each on 16 vCPUs (AMD EPYC).", "Of these, the runs added for the analysis of the shells (methods run: r²SCAN) used 2.4 vCPU-hours.", "Of these, the runs added for the analysis of the Fermi level (methods run: r²SCAN) used 3.1 vCPU-hours.", "A calculation may also rest on runs that weren't added for it."]}}